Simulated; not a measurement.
{"material": "R-3c Al₂O₃(01-12) on P4₂/mnm MgSb₂O₆(101)", "family": "junctions of semiconductors and insulators", "design": {"substrate": "MgSb2O6", "film": "Al2O3", "fit": 1}, "method": "One abrupt interface between two stoichiometric slabs in vacuum, at 0 K, with the film strained to the substrate. Indices are on the axes of each space group's standard setting. Each crystal was relaxed beforehand in r²SCAN+rVV10 in VASP. The learned potential PET-MAD ranked its faces and endings, and with D3 chose the arrangement, and but for magnetic metals and some other magnets set the film's thinning and inner displacements and each slab's far face, which DFT holds as they are. r²SCAN+rVV10 in our DFT code (PAW, 480 eV, dipole correction) relaxed up to 6 Å on each side of the interface, and the same atoms of each slab alone, for up to three pairs of endings. The values are those of the pair with the highest work of separation less the cost of its two cuts, which is the potential's less what the bare slabs gain in DFT. Band edges are those of the unstrained bulk crystals in HSE06, plus any spin–orbit shift from r²SCAN in VASP, lined up by the atoms' potentials in each slab's middle, and followed to the interface along any field there.", "check_against_measurements": {"summary": "The valence offsets were compared with published measurements on 103 pairs, whatever face was measured, and the conduction offsets on 40, many of them derived from measured gaps. They were 0.91 and 0.93 eV off (root mean square). Half of the valence offsets were within 0.38 eV, but 19 missed by over 1 eV, and the worst by 3.9 eV. Sorted afterwards, those with a face that is said to be made neutral by a partly filled plane, or with a warning of a field, did no better than predicting no change, and those with a gap of over 6 eV were about 1.2 eV off. The work and the dipole are unchecked. About a fifth of the library was added after this comparison: most of its magnets, ordered alloys and semimetals, every crystal of over 24 atoms, and those with Pr, Nd or a noble gas.", "properties": {"valence offset": {"bar": "missed, with a mean error in a change of 0.92 eV, against a bar of 0.35 and 1.76 for predicting no change", "least_change_taken_as_resolved": "0.95 eV"}, "conduction offset": {"bar": "missed, with a mean error in a change of 0.70 eV, against a bar of 0.35 and 1.42 for predicting no change", "least_change_taken_as_resolved": "0.95 eV"}}}, "known_limit": "Our DFT code often warns that a k-mesh, which is shifted off Γ, lacks the crystal's symmetry. For 107 bulk crystals with that warning, the HSE06 gaps were within 0.1 eV of VASP's. Its effect on the slabs is untested.", "warnings": ["Nothing tests how far the two crystals would react in time, or whether this interface could be grown. Other faces, endings or oxygen contents can give very different values."], "caution": "Some of these results are doubtful; see the notes after them.", "substrate": {"formula": "MgSb2O6", "space_group": "P4_2/mnm", "lattice_lengths_A": [4.65, 4.65, 9.254], "face": "(101)", "cells_in_the_ending": 1, "outer_planes_before_relaxing": "MgO₂, Sb₂O₄ at 1.5 Å, Sb₂O₄ at 2.9 Å (the cut goes through a plane of Mg₂O₄, and leaves it partly filled, with MgO₂)", "on_the_relaxed_bare_face": "each element's outermost atom lies at a depth of 0.0 Å for O, 0.4 Å for Mg and 1.6 Å for Sb", "hse06_gap_eV": 3.27, "r2scan_rvv10_gap_without_spin_orbit_coupling_eV": 2.16, "spin_orbit_coupling_included": true, "bare_ionisation_energy_eV": 8.59, "bare_electron_affinity_eV": 5.32}, "film": {"formula": "Al2O3", "space_group": "R-3c", "lattice_lengths_A": [4.749, 4.749, 12.952], "face": "(01-12)", "cells_in_the_ending": 1, "outer_planes_before_relaxing": "O₂, Al₂ at 0.4 Å, O₂ at 1.1 Å, Al₂ at 1.8 Å", "on_the_relaxed_bare_face": "each element's outermost atom lies at a depth of 0.0 Å for O and 0.4 Å for Al", "note": "The lattice lengths are the unstrained crystal's, and the bare levels the strained film's.", "hse06_gap_eV": 8.2, "r2scan_rvv10_gap_without_spin_orbit_coupling_eV": 7.18, "spin_orbit_coupling_included": false, "bare_ionisation_energy_eV": 8.25, "bare_electron_affinity_eV": 0.06}, "fit": "2 cells of Al₂O₃(01-12) on 1 of MgSb₂O₆(101), with [2-1-10] along [010], in 48.2 Å² and 190 atoms; the film is strained by +1.2% and −2.1% in the plane and +0.6% along its normal", "values": {"valence_offset_eV": -0.32, "conduction_offset_eV": 4.6, "work_of_separation_J_per_m2": 1.53, "shortest_distance_across_A": 1.81, "interface_dipole_eV": -0.66, "alignment": "straddling (type I), with the lower conduction edge in MgSb₂O₆ and the higher valence edge in MgSb₂O₆"}, "standard_errors": {}, "definitions": {"valence_offset_eV": "The film's valence edge less the substrate's.", "conduction_offset_eV": "The film's conduction edge less the substrate's.", "work_of_separation_J_per_m2": "The energy to part the interface into two relaxed slabs, with the film still strained.", "shortest_distance_across_A": "The shortest distance between an atom of the substrate and one of the film.", "interface_dipole_eV": "How far joining raises the film's levels against the substrate's, from where a common vacuum level puts them."}, "search": ["the learned potential PET-MAD, with D3's dispersion, relaxed 32 placings, and has a work of separation of 1.62 J/m² for this one", "MgSb₂O₆ ends, before relaxing and in one cell of its face, in MgO₂, Sb₂O₄ at 1.5 Å, Sb₂O₄ at 2.9 Å (the cut goes through a plane of Mg₂O₄, and leaves it partly filled, with MgO₂)", "Al₂O₃ ends, before relaxing and in one cell of its face, in O₂, Al₂ at 0.4 Å, O₂ at 1.1 Å, Al₂ at 1.8 Å"], "other_endings": [], "bonding": "shortest distance across 1.81 Å (Al–O, the film's atom first); contacts within 1.17 times their covalent radii and 0.7 Å of both atoms' shortest: Al–O 4.2 per nm² at 1.81–1.82 Å, O–Mg 2.1 per nm² at 1.96 Å, O–Sb 2.1 per nm² at 2.09 Å", "structure": {"cell_A": [[4.65, 0.0, 0.0], [0.0, 10.356, 0.0], [0.0, 0.0, 51.84]], "symbols": "O Mg O O O Sb Sb O O O O Sb Sb O O O O Mg Mg O O O O Sb Sb O O O O Sb Sb O O O O Mg Mg O O O O Sb Sb O O O O Sb Sb O O O O Mg Mg O O O O Sb Sb O O O O Sb Sb O O O O Mg Mg O O O O Sb Sb O O O O Sb Sb O O O Mg O O O Al Al O O Al Al O O O O Al Al O O Al Al O O O O Al Al O O Al Al O O O O Al Al O O Al Al O O O O Al Al O O Al Al O O O O Al Al O O Al Al O O O O Al Al O O Al Al O O O O Al Al O O Al Al O O O O Al Al O O Al Al O O O O Al Al O O Al Al O O", "substrate_atoms": 90, "positions_from_the_learned_potential_A": [[4.09, 0.19, 6.71], [0.13, 2.05, 7.13], [1.18, 3.69, 6.89], [3.3, 2.67, 8.3], [3.8, 7.85, 8.09], [4.56, 9.65, 8.29], [2.15, 4.39, 8.34], [1.41, 6.17, 8.37], [1.1, 0.93, 8.46], [3.32, 10.29, 9.64], [3.74, 5.08, 9.35], [0.01, 6.86, 9.57], [2.37, 1.66, 9.74], [1.41, 3.4, 9.86], [0.95, 8.64, 9.67], [3.73, 2.29, 11.0], [3.26, 7.42, 10.92], [4.63, 4.13, 11.07], [2.32, 9.24, 11.07], [0.92, 5.94, 11.12], [1.41, 0.73, 11.2], [3.2, 4.74, 12.34], [3.76, 9.91, 12.36], [0.0, 1.34, 12.45], [2.33, 6.52, 12.45], [1.4, 8.27, 12.6], [0.92, 3.09, 12.6], [3.25, 2.01, 13.69], [3.73, 7.18, 13.69], [0.0, 8.93, 13.84], [2.33, 3.75, 13.84], [1.44, 5.54, 13.94], [0.89, 0.36, 13.94], [3.73, 4.35, 15.11], [3.25, 9.53, 15.11], [0.0, 6.18, 15.22], [2.33, 1.0, 15.22], [0.92, 8.01, 15.33], [1.4, 2.83, 15.33], [3.21, 6.83, 16.51], [3.76, 1.65, 16.51], [0.0, 3.43, 16.6], [2.33, 8.61, 16.6], [1.4, 10.36, 16.76], [0.92, 5.18, 16.76], [3.25, 4.09, 17.84], [3.73, 9.27, 17.84], [0.0, 0.66, 18.0], [2.33, 5.84, 18.0], [1.44, 7.62, 18.09], [0.89, 2.44, 18.09], [3.73, 6.44, 19.27], [3.25, 1.26, 19.27], [0.0, 8.27, 19.38], [2.33, 3.09, 19.38], [0.92, 10.1, 19.49], [1.4, 4.92, 19.49], [3.21, 8.91, 20.66], [3.76, 3.74, 20.66], [0.0, 5.52, 20.76], [2.33, 0.34, 20.76], [1.4, 2.09, 20.91], [0.92, 7.27, 20.91], [3.25, 6.16, 22.02], [3.75, 1.01, 21.99], [4.65, 2.76, 22.18], [2.34, 7.91, 22.12], [1.48, 9.71, 22.28], [0.87, 4.55, 22.28], [3.8, 8.5, 23.31], [3.24, 3.36, 23.5], [0.02, 0.01, 23.48], [2.31, 5.16, 23.58], [0.94, 1.88, 23.67], [1.45, 7.0, 23.66], [3.29, 0.71, 24.74], [3.78, 5.7, 24.85], [4.59, 7.49, 24.82], [2.33, 2.51, 25.03], [1.38, 4.23, 25.31], [0.72, 9.32, 25.15], [3.04, 8.19, 25.79], [3.68, 3.08, 26.39], [4.56, 4.82, 26.56], [2.3, 10.02, 26.0], [1.43, 1.38, 26.34], [0.69, 6.72, 26.5], [3.09, 5.58, 27.6], [2.29, 7.4, 27.43], [2.67, 9.54, 27.78], [0.61, 9.64, 45.13], [1.43, 1.87, 45.13], [2.06, 8.72, 44.71], [4.64, 0.95, 44.72], [3.61, 2.47, 44.19], [3.09, 10.24, 44.19], [4.48, 9.11, 43.41], [2.21, 1.34, 43.41], [1.46, 3.17, 42.97], [0.58, 0.58, 42.97], [2.91, 1.43, 41.69], [3.78, 9.2, 41.68], [4.51, 0.63, 41.31], [2.18, 3.22, 41.31], [1.29, 9.87, 40.59], [0.75, 2.11, 40.59], [2.18, 0.99, 39.88], [4.51, 8.76, 39.88], [3.79, 0.2, 39.52], [2.9, 2.78, 39.52], [0.57, 8.84, 38.17], [1.47, 1.07, 38.17], [2.19, 2.87, 37.81], [4.5, 0.28, 37.82], [3.61, 1.75, 37.1], [3.08, 9.52, 37.1], [4.5, 3.22, 36.38], [2.19, 0.63, 36.38], [1.47, 2.43, 36.03], [0.57, 10.2, 36.03], [2.9, 0.71, 34.68], [3.79, 3.3, 34.68], [4.51, 10.28, 34.32], [2.18, 2.51, 34.32], [1.3, 9.17, 33.65], [0.76, 1.41, 33.61], [2.18, 0.28, 32.88], [4.53, 2.86, 32.85], [3.8, 9.86, 32.55], [2.91, 2.1, 32.48], [0.6, 3.04, 31.09], [1.46, 0.38, 31.23], [2.21, 2.13, 30.72], [4.48, 10.01, 30.8], [3.61, 1.08, 30.01], [3.08, 8.77, 30.19], [4.62, 2.55, 29.32], [2.08, 10.27, 29.33], [1.44, 1.64, 29.08], [0.54, 9.39, 29.2], [0.61, 4.46, 45.13], [1.43, 7.05, 45.13], [2.06, 3.54, 44.71], [4.64, 6.13, 44.72], [3.61, 7.65, 44.19], [3.09, 5.06, 44.19], [4.48, 3.93, 43.41], [2.21, 6.52, 43.41], [1.46, 8.34, 42.97], [0.58, 5.76, 42.97], [2.91, 6.61, 41.69], [3.78, 4.02, 41.68], [4.51, 5.81, 41.31], [2.18, 8.4, 41.31], [1.29, 4.7, 40.59], [0.75, 7.28, 40.59], [2.18, 6.17, 39.88], [4.51, 3.58, 39.88], [3.79, 5.37, 39.52], [2.9, 7.96, 39.52], [0.57, 3.66, 38.17], [1.47, 6.25, 38.17], [2.19, 8.05, 37.81], [4.5, 5.46, 37.82], [3.61, 6.93, 37.1], [3.08, 4.34, 37.1], [4.5, 8.4, 36.38], [2.19, 5.81, 36.38], [1.47, 7.61, 36.03], [0.57, 5.02, 36.03], [2.9, 5.89, 34.68], [3.79, 8.48, 34.68], [4.51, 5.1, 34.32], [2.18, 7.69, 34.32], [1.28, 3.98, 33.61], [0.75, 6.56, 33.64], [2.16, 5.45, 32.89], [4.51, 8.05, 32.92], [3.78, 4.65, 32.54], [2.91, 7.22, 32.57], [0.63, 8.06, 31.32], [1.48, 5.48, 31.17], [2.22, 7.28, 30.85], [4.47, 4.79, 30.88], [3.66, 6.23, 30.11], [3.17, 3.68, 29.89], [4.62, 7.76, 29.66], [2.24, 5.14, 29.13], [1.44, 6.87, 29.13], [0.72, 4.21, 28.43]], "relaxed_positions_A": [[4.09, 0.19, 6.71], [0.13, 2.05, 7.13], [1.18, 3.69, 6.89], [3.3, 2.67, 8.3], [3.8, 7.85, 8.09], [4.56, 9.65, 8.29], [2.15, 4.39, 8.34], [1.41, 6.17, 8.37], [1.1, 0.93, 8.46], [3.32, 10.29, 9.64], [3.74, 5.08, 9.35], [0.01, 6.86, 9.57], [2.37, 1.66, 9.74], [1.41, 3.4, 9.86], [0.95, 8.64, 9.67], [3.73, 2.29, 11.0], [3.26, 7.42, 10.92], [4.63, 4.13, 11.07], [2.32, 9.24, 11.07], [0.92, 5.94, 11.12], [1.41, 0.73, 11.2], [3.2, 4.74, 12.34], [3.76, 9.91, 12.36], [0.0, 1.34, 12.45], [2.33, 6.52, 12.45], [1.4, 8.27, 12.6], [0.92, 3.09, 12.6], [3.25, 2.01, 13.69], [3.73, 7.18, 13.69], [0.0, 8.93, 13.84], [2.33, 3.75, 13.84], [1.44, 5.54, 13.94], [0.89, 0.36, 13.94], [3.73, 4.35, 15.11], [3.25, 9.53, 15.11], [0.0, 6.18, 15.22], [2.33, 1.0, 15.22], [0.92, 8.01, 15.33], [1.4, 2.83, 15.33], [3.21, 6.83, 16.51], [3.76, 1.65, 16.51], [0.0, 3.43, 16.6], [2.33, 8.61, 16.6], [1.4, 10.36, 16.76], [0.92, 5.18, 16.76], [3.25, 4.09, 17.84], [3.73, 9.27, 17.84], [0.0, 0.66, 18.0], [2.33, 5.84, 18.0], [1.44, 7.62, 18.09], [0.89, 2.44, 18.09], [3.73, 6.44, 19.27], [3.25, 1.26, 19.27], [0.0, 8.27, 19.38], [2.33, 3.09, 19.38], [0.92, 10.1, 19.49], [1.4, 4.92, 19.49], [3.21, 8.91, 20.66], [3.76, 3.74, 20.66], [0.0, 5.52, 20.76], [2.33, 0.34, 20.76], [1.4, 2.09, 20.91], [0.92, 7.27, 20.91], [3.24, 6.16, 22.0], [3.75, 1.01, 21.98], [4.65, 2.76, 22.18], [2.34, 7.91, 22.12], [1.47, 9.71, 22.27], [0.88, 4.55, 22.27], [3.8, 8.49, 23.3], [3.23, 3.36, 23.48], [0.02, 0.01, 23.48], [2.31, 5.16, 23.59], [0.95, 1.88, 23.66], [1.44, 7.0, 23.64], [3.29, 0.72, 24.74], [3.79, 5.71, 24.84], [4.59, 7.49, 24.82], [2.33, 2.52, 25.03], [1.38, 4.23, 25.29], [0.74, 9.32, 25.12], [3.06, 8.2, 25.79], [3.69, 3.09, 26.36], [4.57, 4.82, 26.56], [2.3, 10.03, 26.01], [1.42, 1.37, 26.32], [0.71, 6.72, 26.48], [3.1, 5.59, 27.58], [2.29, 7.4, 27.43], [2.67, 9.55, 27.78], [0.61, 9.64, 45.12], [1.43, 1.87, 45.12], [2.06, 8.72, 44.71], [4.64, 0.95, 44.71], [3.61, 2.47, 44.19], [3.09, 10.23, 44.19], [4.48, 9.11, 43.41], [2.21, 1.34, 43.41], [1.46, 3.16, 42.97], [0.58, 0.57, 42.97], [2.91, 1.43, 41.68], [3.78, 9.2, 41.68], [4.51, 0.63, 41.3], [2.18, 3.22, 41.3], [1.29, 9.87, 40.59], [0.75, 2.1, 40.59], [2.18, 0.99, 39.87], [4.51, 8.75, 39.87], [3.79, 0.19, 39.52], [2.9, 2.78, 39.52], [0.57, 8.84, 38.17], [1.47, 1.07, 38.17], [2.19, 2.86, 37.81], [4.5, 0.28, 37.81], [3.61, 1.75, 37.1], [3.08, 9.51, 37.1], [4.5, 3.22, 36.38], [2.19, 0.63, 36.38], [1.47, 2.43, 36.03], [0.57, 10.19, 36.03], [2.9, 0.71, 34.68], [3.79, 3.3, 34.68], [4.51, 10.27, 34.32], [2.18, 2.51, 34.32], [1.3, 9.16, 33.63], [0.76, 1.41, 33.6], [2.18, 0.28, 32.88], [4.52, 2.86, 32.86], [3.8, 9.85, 32.53], [2.91, 2.09, 32.47], [0.6, 3.04, 31.08], [1.46, 0.37, 31.22], [2.21, 2.13, 30.72], [4.49, 9.99, 30.8], [3.62, 1.07, 30.01], [3.08, 8.76, 30.18], [4.61, 2.53, 29.33], [2.09, 10.27, 29.34], [1.44, 1.65, 29.08], [0.54, 9.39, 29.19], [0.61, 4.46, 45.12], [1.43, 7.05, 45.12], [2.06, 3.54, 44.71], [4.64, 6.13, 44.71], [3.61, 7.65, 44.19], [3.09, 5.05, 44.19], [4.48, 3.93, 43.41], [2.21, 6.52, 43.41], [1.46, 8.34, 42.97], [0.58, 5.75, 42.97], [2.91, 6.61, 41.68], [3.78, 4.02, 41.68], [4.51, 5.81, 41.3], [2.18, 8.4, 41.3], [1.29, 4.69, 40.59], [0.75, 7.28, 40.59], [2.18, 6.16, 39.87], [4.51, 3.58, 39.87], [3.79, 5.37, 39.52], [2.9, 7.96, 39.52], [0.57, 3.66, 38.17], [1.47, 6.25, 38.17], [2.19, 8.04, 37.81], [4.5, 5.45, 37.81], [3.61, 6.92, 37.1], [3.08, 4.34, 37.1], [4.5, 8.4, 36.38], [2.19, 5.81, 36.38], [1.47, 7.6, 36.03], [0.57, 5.01, 36.03], [2.9, 5.89, 34.68], [3.79, 8.48, 34.68], [4.51, 5.1, 34.32], [2.18, 7.69, 34.32], [1.28, 3.97, 33.59], [0.75, 6.55, 33.62], [2.16, 5.44, 32.89], [4.51, 8.04, 32.92], [3.77, 4.65, 32.53], [2.91, 7.21, 32.55], [0.62, 8.06, 31.31], [1.49, 5.48, 31.15], [2.21, 7.28, 30.85], [4.48, 4.79, 30.89], [3.66, 6.22, 30.09], [3.18, 3.67, 29.87], [4.62, 7.76, 29.65], [2.25, 5.14, 29.12], [1.44, 6.87, 29.11], [0.74, 4.21, 28.39]], "largest_force_eV_per_A": 0.046}, "notes_on_the_results": {"warnings": ["MgSb₂O₆'s bare levels, and so the dipole, are those of its partly filled plane, and may be far from a real surface's. So may the line-up, where the crystals hardly bond.", "The joined cell has rearranged, moving an atom of O in MgSb₂O₆ by 1.3 Å, and another search could end elsewhere."]}, "run_times": ["structure search with the learned potential PET-MAD and D3 (190 atoms): 571 s on 16 vCPUs (AMD EPYC).", "r²SCAN+rVV10 potentials and edges of a bulk crystal in our DFT code, 2 runs (10 to 18 atoms): 7 to 8 s each on 16 vCPUs (AMD EPYC).", "HSE06 band edges of a bulk crystal in our DFT code, 2 runs (10 to 18 atoms): 8 to 20 s each on 16 vCPUs (AMD EPYC, Intel Xeon).", "r²SCAN+rVV10 relaxation of a slab in our DFT code, 3 runs (90 to 190 atoms): 59 to 421 s each on 16 vCPUs (AMD EPYC).", "r²SCAN+rVV10 single point of a slab in our DFT code, 3 runs (90 to 190 atoms): 31 to 129 s each on 16 vCPUs (AMD EPYC)."]}